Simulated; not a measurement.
{"series": "Whole layers on Os(0001)", "what_changes": "the metal", "about": "These values are gathered from the members' own records, and the series may have further members that aren't given here. A pair of members is compared in the methods that have both. The methods disagree on it if two put it in opposite orders, each by more than any stated margin, and it's otherwise too close to tell if one is within that margin. Signs are counted likewise. A percentage is null where the mean size is within the margin. Agreement between methods doesn't show that they're right.", "quantities": [{"quantity": "layer 1's energy per atom over the bulk metal, in eV", "methods_and_checks": ["Slab DFT in our DFT code, on pseudomorphic layers in the face's smallest cell, whose stacking r²SCAN+rVV10 chose and each method relaxed (VASP's values are single points). A negative first layer wets. This method missed our own mark against measurements. In r²SCAN+rVV10 the first layer's sign gave the observed growth in 29 of 35 pairs, and wrongly said 'wets' in 1 and 'does not wet' in 5, while guessing that metals alone are wetted gets 29. Most of the latter misses are cobalt's. Real growth needn't be in equilibrium, and no nitride or carbide was among those pairs. On twelve of their own faces, metals' layers, which should be zero, were within 0.04 eV of it (about 1% of their cohesive energies). The smallest cell can hold a layer that isn't stable. "], "members": [{"member": "Ag", "r²SCAN+rVV10": -0.29, "PBEsol": -0.33, "rev-vdW-DF2": -0.31, "RPBE": -0.24}, {"member": "Al", "r²SCAN+rVV10": -1.05, "PBEsol": -0.98, "rev-vdW-DF2": -0.97, "RPBE": -0.86}, {"member": "Au", "r²SCAN+rVV10": -0.42, "PBEsol": -0.47, "rev-vdW-DF2": -0.43, "RPBE": -0.4}, {"member": "Co", "r²SCAN+rVV10": -0.07, "PBEsol": 0.03, "rev-vdW-DF2": 0.0, "RPBE": -0.05}, {"member": "Cu", "r²SCAN+rVV10": -0.23, "PBEsol": -0.24, "rev-vdW-DF2": -0.28, "RPBE": -0.27}, {"member": "Fe", "r²SCAN+rVV10": -0.01, "PBEsol": 0.12, "rev-vdW-DF2": 0.08, "RPBE": 0.03}, {"member": "Ir", "r²SCAN+rVV10": -0.34, "PBEsol": -0.35, "rev-vdW-DF2": -0.34, "RPBE": -0.35}, {"member": "Mo", "r²SCAN+rVV10": 0.03, "PBEsol": 0.0, "rev-vdW-DF2": 0.01, "RPBE": 0.04}, {"member": "Nb", "note": "Its own record lists doubts.", "r²SCAN+rVV10": -0.12, "PBEsol": -0.12, "rev-vdW-DF2": -0.11, "RPBE": -0.04}, {"member": "Ni", "note": "Its own record lists doubts.", "r²SCAN+rVV10": -0.08, "PBEsol": -0.14, "rev-vdW-DF2": -0.18, "RPBE": -0.19}, {"member": "Pd", "note": "Its own record lists doubts.", "r²SCAN+rVV10": -0.56, "PBEsol": -0.59, "rev-vdW-DF2": -0.58, "RPBE": -0.57}, {"member": "Pt", "note": "Its own record lists doubts.", "r²SCAN+rVV10": -0.66, "PBEsol": -0.67, "rev-vdW-DF2": -0.65, "RPBE": -0.66}, {"member": "Re", "r²SCAN+rVV10": -0.15, "PBEsol": -0.13, "rev-vdW-DF2": -0.12, "RPBE": -0.11}, {"member": "Rh", "r²SCAN+rVV10": -0.4, "PBEsol": -0.39, "rev-vdW-DF2": -0.39, "RPBE": -0.41}, {"member": "Ru", "r²SCAN+rVV10": -0.17, "PBEsol": -0.14, "rev-vdW-DF2": -0.14, "RPBE": -0.16}, {"member": "Ta", "r²SCAN+rVV10": 0.0, "PBEsol": -0.02, "rev-vdW-DF2": -0.02, "RPBE": 0.06}, {"member": "Ti", "r²SCAN+rVV10": -0.51, "PBEsol": -0.48, "rev-vdW-DF2": -0.48, "RPBE": -0.37}, {"member": "V", "note": "Its own record lists doubts.", "r²SCAN+rVV10": -0.16, "PBEsol": -0.04, "rev-vdW-DF2": -0.04, "RPBE": -0.05}, {"member": "W", "r²SCAN+rVV10": 0.25, "PBEsol": 0.19, "rev-vdW-DF2": 0.19, "RPBE": 0.24}, {"member": "Zn", "r²SCAN+rVV10": -0.85, "PBEsol": -0.81, "rev-vdW-DF2": -0.8, "RPBE": -0.73}], "agreement": {"margin": 0.04, "PBEsol against r²SCAN+rVV10": {"on_each_member's_sign": {"agree": 15, "disagree": 0, "too_close_to_tell": 5}, "on_each_pair's_order": {"agree": 168, "disagree": 2, "too_close_to_tell": 20}, "mean_difference": 0.0115, "mean_absolute_difference_as_percent_of_the_mean_size": 13.7, "mean_absolute_difference_in_changes_between_members_as_percent_of_their_mean_size": 18.0}, "rev-vdW-DF2 against r²SCAN+rVV10": {"on_each_member's_sign": {"agree": 15, "disagree": 0, "too_close_to_tell": 5}, "on_each_pair's_order": {"agree": 169, "disagree": 2, "too_close_to_tell": 19}, "mean_difference": 0.0115, "mean_absolute_difference_as_percent_of_the_mean_size": 13.1, "mean_absolute_difference_in_changes_between_members_as_percent_of_their_mean_size": 17.1}, "RPBE against r²SCAN+rVV10": {"on_each_member's_sign": {"agree": 16, "disagree": 0, "too_close_to_tell": 4}, "on_each_pair's_order": {"agree": 170, "disagree": 2, "too_close_to_tell": 18}, "mean_difference": 0.035, "mean_absolute_difference_as_percent_of_the_mean_size": 17.0, "mean_absolute_difference_in_changes_between_members_as_percent_of_their_mean_size": 21.3}}}, {"quantity": "layer 2's energy per atom over the bulk metal, in eV", "methods_and_checks": ["Slab DFT in our DFT code, on pseudomorphic layers in the face's smallest cell, whose stacking r²SCAN+rVV10 chose and each method relaxed (VASP's values are single points). A negative first layer wets. This method missed our own mark against measurements. In r²SCAN+rVV10 the first layer's sign gave the observed growth in 29 of 35 pairs, and wrongly said 'wets' in 1 and 'does not wet' in 5, while guessing that metals alone are wetted gets 29. Most of the latter misses are cobalt's. Real growth needn't be in equilibrium, and no nitride or carbide was among those pairs. On twelve of their own faces, metals' layers, which should be zero, were within 0.04 eV of it (about 1% of their cohesive energies). The smallest cell can hold a layer that isn't stable. "], "members": [{"member": "Ag", "r²SCAN+rVV10": 0.0, "PBEsol": 0.0, "rev-vdW-DF2": 0.01, "RPBE": 0.06}, {"member": "Al", "r²SCAN+rVV10": -0.25, "PBEsol": -0.22, "rev-vdW-DF2": -0.23, "RPBE": -0.23}, {"member": "Au", "r²SCAN+rVV10": -0.02, "PBEsol": -0.02, "rev-vdW-DF2": -0.01, "RPBE": 0.0}, {"member": "Co", "r²SCAN+rVV10": 0.14, "PBEsol": 0.19, "rev-vdW-DF2": 0.15, "RPBE": 0.12}, {"member": "Cu", "r²SCAN+rVV10": 0.04, "PBEsol": 0.05, "rev-vdW-DF2": 0.03, "RPBE": 0.01}, {"member": "Fe", "r²SCAN+rVV10": -0.06, "PBEsol": 0.08, "rev-vdW-DF2": 0.04, "RPBE": -0.01}, {"member": "Ir", "r²SCAN+rVV10": 0.06, "PBEsol": 0.06, "rev-vdW-DF2": 0.06, "RPBE": 0.05}, {"member": "Mo", "r²SCAN+rVV10": 0.38, "PBEsol": 0.35, "rev-vdW-DF2": 0.32, "RPBE": 0.33}, {"member": "Nb", "note": "Its own record lists doubts.", "r²SCAN+rVV10": 0.25, "PBEsol": 0.23, "rev-vdW-DF2": 0.22, "RPBE": 0.23}, {"member": "Ni", "note": "Its own record lists doubts.", "r²SCAN+rVV10": 0.22, "PBEsol": 0.27, "rev-vdW-DF2": 0.23, "RPBE": 0.18}, {"member": "Pd", "note": "Its own record lists doubts.", "r²SCAN+rVV10": -0.05, "PBEsol": -0.05, "rev-vdW-DF2": -0.05, "RPBE": -0.04}, {"member": "Pt", "note": "Its own record lists doubts.", "r²SCAN+rVV10": -0.01, "PBEsol": -0.01, "rev-vdW-DF2": 0.0, "RPBE": 0.0}, {"member": "Re", "r²SCAN+rVV10": -0.06, "PBEsol": -0.05, "rev-vdW-DF2": -0.06, "RPBE": -0.06}, {"member": "Rh", "r²SCAN+rVV10": 0.04, "PBEsol": 0.06, "rev-vdW-DF2": 0.05, "RPBE": 0.03}, {"member": "Ru", "r²SCAN+rVV10": 0.03, "PBEsol": 0.03, "rev-vdW-DF2": 0.03, "RPBE": 0.03}, {"member": "Ta", "r²SCAN+rVV10": 0.24, "PBEsol": 0.22, "rev-vdW-DF2": 0.2, "RPBE": 0.24}, {"member": "Ti", "r²SCAN+rVV10": 0.07, "PBEsol": 0.03, "rev-vdW-DF2": 0.02, "RPBE": 0.09}, {"member": "V", "note": "Its own record lists doubts.", "r²SCAN+rVV10": -0.12, "PBEsol": -0.13, "rev-vdW-DF2": -0.15, "RPBE": -0.11}, {"member": "W", "r²SCAN+rVV10": 0.42, "PBEsol": 0.36, "rev-vdW-DF2": 0.34, "RPBE": 0.35}, {"member": "Zn", "r²SCAN+rVV10": -0.15, "PBEsol": -0.13, "rev-vdW-DF2": -0.13, "RPBE": -0.13}], "agreement": {"margin": 0.04, "PBEsol against r²SCAN+rVV10": {"on_each_member's_sign": {"agree": 12, "disagree": 1, "too_close_to_tell": 7}, "on_each_pair's_order": {"agree": 149, "disagree": 4, "too_close_to_tell": 37}, "mean_difference": 0.0075, "mean_absolute_difference_as_percent_of_the_mean_size": 19.5, "mean_absolute_difference_in_changes_between_members_as_percent_of_their_mean_size": 21.6}, "rev-vdW-DF2 against r²SCAN+rVV10": {"on_each_member's_sign": {"agree": 12, "disagree": 0, "too_close_to_tell": 8}, "on_each_pair's_order": {"agree": 148, "disagree": 0, "too_close_to_tell": 42}, "mean_difference": -0.005, "mean_absolute_difference_as_percent_of_the_mean_size": 19.2, "mean_absolute_difference_in_changes_between_members_as_percent_of_their_mean_size": 20.2}, "RPBE against r²SCAN+rVV10": {"on_each_member's_sign": {"agree": 12, "disagree": 0, "too_close_to_tell": 8}, "on_each_pair's_order": {"agree": 149, "disagree": 0, "too_close_to_tell": 41}, "mean_difference": -0.0015, "mean_absolute_difference_as_percent_of_the_mean_size": 18.0, "mean_absolute_difference_in_changes_between_members_as_percent_of_their_mean_size": 18.3}}}, {"quantity": "the first layer buried under the substrate's top one, over lying on it, in eV per atom", "methods_and_checks": ["Slab DFT in our DFT code, on pseudomorphic layers in the face's smallest cell, whose stacking r²SCAN+rVV10 chose and each method relaxed (VASP's values are single points). A negative first layer wets. This method missed our own mark against measurements. In r²SCAN+rVV10 the first layer's sign gave the observed growth in 29 of 35 pairs, and wrongly said 'wets' in 1 and 'does not wet' in 5, while guessing that metals alone are wetted gets 29. Most of the latter misses are cobalt's. Real growth needn't be in equilibrium, and no nitride or carbide was among those pairs. On twelve of their own faces, metals' layers, which should be zero, were within 0.04 eV of it (about 1% of their cohesive energies). The smallest cell can hold a layer that isn't stable. "], "members": [{"member": "Ag", "r²SCAN+rVV10": 1.73, "PBEsol": 1.7, "rev-vdW-DF2": 1.67, "RPBE": 1.66}, {"member": "Al", "r²SCAN+rVV10": 0.37, "PBEsol": 0.38, "rev-vdW-DF2": 0.34, "RPBE": 0.23}, {"member": "Au", "r²SCAN+rVV10": 1.84, "PBEsol": 1.78, "rev-vdW-DF2": 1.75, "RPBE": 1.76}, {"member": "Co", "r²SCAN+rVV10": 0.56, "PBEsol": 0.41, "rev-vdW-DF2": 0.42, "RPBE": 0.45}, {"member": "Cu", "r²SCAN+rVV10": 1.11, "PBEsol": 1.11, "rev-vdW-DF2": 1.12, "RPBE": 1.08}, {"member": "Fe", "r²SCAN+rVV10": 0.34, "PBEsol": 0.17, "rev-vdW-DF2": 0.19, "RPBE": 0.24}, {"member": "Ir", "r²SCAN+rVV10": 0.51, "PBEsol": 0.49, "rev-vdW-DF2": 0.48, "RPBE": 0.5}, {"member": "Mo", "r²SCAN+rVV10": -0.1, "PBEsol": -0.1, "rev-vdW-DF2": -0.13, "RPBE": -0.15}, {"member": "Nb", "note": "Its own record lists doubts.", "r²SCAN+rVV10": 0.23, "PBEsol": 0.22, "rev-vdW-DF2": 0.16, "RPBE": 0.12}, {"member": "Ni", "note": "Its own record lists doubts.", "r²SCAN+rVV10": 0.67, "PBEsol": 0.68, "rev-vdW-DF2": 0.68, "RPBE": 0.67}, {"member": "Pd", "note": "Its own record lists doubts.", "r²SCAN+rVV10": 1.27, "PBEsol": 1.21, "rev-vdW-DF2": 1.2, "RPBE": 1.23}, {"member": "Pt", "note": "Its own record lists doubts.", "r²SCAN+rVV10": 1.19, "PBEsol": 1.14, "rev-vdW-DF2": 1.13, "RPBE": 1.16}, {"member": "Re", "r²SCAN+rVV10": -0.26, "PBEsol": -0.25, "rev-vdW-DF2": -0.26, "RPBE": -0.27}, {"member": "Rh", "r²SCAN+rVV10": 0.63, "PBEsol": 0.58, "rev-vdW-DF2": 0.58, "RPBE": 0.61}, {"member": "Ru", "r²SCAN+rVV10": 0.17, "PBEsol": 0.14, "rev-vdW-DF2": 0.13, "RPBE": 0.16}, {"member": "Ta", "r²SCAN+rVV10": 0.07, "PBEsol": 0.09, "rev-vdW-DF2": 0.05, "RPBE": 0.0}, {"member": "Ti", "r²SCAN+rVV10": -0.24, "PBEsol": -0.19, "rev-vdW-DF2": -0.24, "RPBE": -0.28}, {"member": "V", "note": "Its own record lists doubts.", "r²SCAN+rVV10": -0.37, "PBEsol": -0.4, "rev-vdW-DF2": -0.43, "RPBE": -0.43}, {"member": "W", "r²SCAN+rVV10": -0.22, "PBEsol": -0.2, "rev-vdW-DF2": -0.23, "RPBE": -0.26}, {"member": "Zn", "r²SCAN+rVV10": 1.29, "PBEsol": 1.29, "rev-vdW-DF2": 1.26, "RPBE": 1.2}], "agreement": {"margin": 0.04, "PBEsol against r²SCAN+rVV10": {"on_each_member's_sign": {"agree": 20, "disagree": 0}, "on_each_pair's_order": {"agree": 179, "disagree": 2, "too_close_to_tell": 9}, "mean_difference": -0.027, "mean_absolute_difference_as_percent_of_the_mean_size": 5.9, "mean_absolute_difference_in_changes_between_members_as_percent_of_their_mean_size": 7.3}, "rev-vdW-DF2 against r²SCAN+rVV10": {"on_each_member's_sign": {"agree": 20, "disagree": 0}, "on_each_pair's_order": {"agree": 180, "disagree": 1, "too_close_to_tell": 9}, "mean_difference": -0.046, "mean_absolute_difference_as_percent_of_the_mean_size": 7.3, "mean_absolute_difference_in_changes_between_members_as_percent_of_their_mean_size": 6.3}, "RPBE against r²SCAN+rVV10": {"on_each_member's_sign": {"agree": 19, "disagree": 0, "too_close_to_tell": 1}, "on_each_pair's_order": {"agree": 181, "disagree": 1, "too_close_to_tell": 8}, "mean_difference": -0.0555, "mean_absolute_difference_as_percent_of_the_mean_size": 8.4, "mean_absolute_difference_in_changes_between_members_as_percent_of_their_mean_size": 5.9}}}]}